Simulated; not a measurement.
{"material": "Fm-3m DyH₂(110) on Pa-3 FeS₂(100)", "family": "metals on semiconductors and insulators", "design": {"substrate": "FeS2", "film": "DyH2", "fit": 1}, "method": "One abrupt interface between two stoichiometric slabs in vacuum, at 0 K, with the film strained to the substrate. Indices are on the axes of each space group's standard setting. Each crystal was relaxed beforehand in r²SCAN+rVV10 in VASP. The learned potential PET-MAD ranked its faces and endings, and with D3 chose the arrangement, and but for magnetic metals and some other magnets set the film's thinning and inner displacements and each slab's far face, which DFT holds as they are. r²SCAN+rVV10 in our DFT code (PAW, 480 eV, dipole correction) relaxed up to 6 Å on each side of the interface, and the same atoms of each slab alone, for up to three pairs of endings. The values are those of the pair with the highest work of separation less the cost of its two cuts, which is the potential's less what the bare slabs gain in DFT. Band edges are those of the unstrained bulk crystals in HSE06, plus any spin–orbit shift from r²SCAN in VASP, lined up by the atoms' potentials in each slab's middle, and followed to the interface along any field there.", "check_against_measurements": {"summary": "The barriers were compared with published measurements on 249 pairs, whatever face was measured and with a pair's two barriers related by its measured gap, and were 0.45 eV off for electrons and 0.53 for holes (root mean square), with the largest misses on wide gaps. Their differences between two substrates under one metal beat predicting none, though for electrons only narrowly without the gaps of over 5 eV, but those between two metals on one substrate didn't: they were 0.44 eV off against 0.38, though 70% of those measured at 0.2 eV or more had the right sign. The works were compared with those of 62 pairs, mostly from liquid drops on ceramics or glass and then raised by 28% (the median by which the solid metals' calculated surface energies exceed their liquids' measured surface tensions), and were 0.76 J/m² too high on average, most of all on nitrides, SiC and diamond, and their differences were worse than predicting none (1.04 against 0.54 J/m²). The dipole is unchecked. Where two metals' barriers were calculated to differ by 0.65 eV or more, the measured difference was typically a third of that, so a ranking of metals is the calculation's, and may not hold in real contacts. The 25 electron barriers that were calculated at 0.6 eV or less, with 1.5 eV or more for holes, were 0.5 eV too low on average. About a fifth of the library was added after this comparison: most of its magnets, ordered alloys and semimetals, every crystal of over 24 atoms, and those with Pr, Nd or a noble gas. Eleven electron barriers with those metals, seven of them Cr's, were then 0.77 eV off, or 0.43 without Cr on BN, which was 2.2 eV too low. Three more were stopped unfinished.", "properties": {"electron barrier": {"bar": "missed, with an error in a change of substrate of 0.63 eV, against a bar of 0.40 and 1.31 for predicting no change", "least_change_taken_as_resolved": "0.65 eV"}, "hole barrier": {"bar": "missed, with an error in a change of substrate of 0.80 eV, against a bar of 0.40 and 1.71 for predicting no change", "least_change_taken_as_resolved": "0.8 eV"}}, "failed": {"a barrier's change between two metals on one substrate": "an error of 0.44 eV, against a bar of 0.40 and 0.38 for predicting no change", "work of separation": "an error in a change of 1.04 J/m², against a bar of 0.45 and 0.54 for predicting no change"}}, "known_limit": "Against measurements of liquid metals on crystals with a gap, this method's works of separation did worse than predicting no change. They are those of ideal, clean faces, and can be many times the measured ones, above all on diamond, SiC and nitrides. Where our DFT code holds a lanthanide's 4f shell in the core, it uses pslibrary's PAW files with an added f projector. That projector was set by agreement with VASP, so a repeat in VASP isn't wholly independent.", "warnings": ["The 4f electrons of Dy are held in the core, as for a trivalent atom, by pslibrary's PAW files with an added f projector that was set by agreement with VASP.", "Nothing tests how far the two crystals would react in time, or whether this interface could be grown. Other faces, endings or oxygen contents can give very different values."], "caution": "Some of these results are doubtful; see the notes after them.", "substrate": {"formula": "FeS2", "space_group": "Pa-3", "lattice_lengths_A": [5.389, 5.389, 5.389], "face": "(100)", "cells_in_the_ending": 1, "outer_planes_before_relaxing": "S₂, Fe₂ at 0.6 Å, S₂ at 1.2 Å, S₂ at 2.7 Å", "on_the_relaxed_bare_face": "each element's outermost atom lies at a depth of 0.0 Å for S and 0.7 Å for Fe", "hse06_gap_eV": 2.24, "r2scan_rvv10_gap_without_spin_orbit_coupling_eV": 0.92, "spin_orbit_coupling_included": false, "bare_ionisation_energy_eV": 6.44, "bare_electron_affinity_eV": 4.21}, "film": {"formula": "DyH2", "space_group": "Fm-3m", "lattice_lengths_A": [5.168, 5.168, 5.168], "face": "(110)", "cells_in_the_ending": 1, "outer_planes_before_relaxing": "DyH₂, DyH₂ at 1.8 Å", "on_the_relaxed_bare_face": "each element's outermost atom lies at a depth of 0.0 Å for H and 0.3 Å for Dy", "note": "The lattice lengths are the unstrained crystal's, and the bare levels the strained film's.", "bare_work_function_eV": 1.87}, "fit": "3 cells of DyH₂(110) on 2 of FeS₂(100), with [001] along [010], in 58.1 Å² and 171 atoms; the film is strained by +4.3% and −1.7% in the plane and −1.1% along its normal", "values": {"electron_barrier_eV": 0.31, "hole_barrier_eV": 1.93, "work_of_separation_J_per_m2": 2.34, "shortest_distance_across_A": 1.57, "interface_dipole_eV": -2.64}, "standard_errors": {"electron_barrier_eV": 0.2, "hole_barrier_eV": 0.2, "interface_dipole_eV": 0.2}, "definitions": {"electron_barrier_eV": "The substrate's conduction edge less the Fermi level.", "hole_barrier_eV": "The Fermi level less the substrate's valence edge.", "work_of_separation_J_per_m2": "The energy to part the interface into two relaxed slabs, with the film still strained.", "shortest_distance_across_A": "The shortest distance between an atom of the substrate and one of the film.", "interface_dipole_eV": "How far joining raises the film's levels against the substrate's, from where a common vacuum level puts them.", "standard_errors": "Rough allowances for tied endings, a field in a slab, charge in r²SCAN's bands or a semimetal's gap on the k-mesh. They aren't statistical, and leave out the method's own error."}, "search": ["the learned potential PET-MAD, with D3's dispersion, relaxed 32 placings, and has a work of separation of 2.35 J/m² for this one", "FeS₂ ends, before relaxing and in one cell of its face, in S₂, Fe₂ at 0.6 Å, S₂ at 1.2 Å, S₂ at 2.7 Å", "DyH₂ ends, before relaxing and in one cell of its face, in DyH₂, DyH₂ at 1.8 Å", "the potential has no spin, and was given Y in place of Dy"], "other_endings": [], "bonding": "shortest distance across 1.57 Å (H–Fe, the film's atom first); contacts within 1.17 times their covalent radii and 0.7 Å of both atoms' shortest: H–Fe 5.2 per nm² at 1.57–1.63 Å, Dy–S 24.1 per nm² at 2.62–2.92 Å, Dy–Fe 1.7 per nm² at 2.92 Å", "structure": {"cell_A": [[5.389, 0.0, 0.0], [0.0, 10.778, 0.0], [0.0, 0.0, 50.4]], "symbols": "S S Fe Fe S S S S Fe Fe S S S S Fe Fe S S S S Fe Fe S S S S Fe Fe S S S S Fe Fe S S S S Fe Fe S S S S Fe Fe S S S S Fe Fe S S S S Fe Fe S S S S Fe Fe S S S S Fe Fe S S S S Fe Fe S S S S Fe Fe S S S S Fe Fe S S S S Fe Fe S S S S Fe Fe S S S S Fe Fe S S Dy H H Dy H H Dy H H Dy H H Dy H H Dy H H Dy H H Dy H H Dy H H Dy H H Dy H H Dy H H Dy H H Dy H H Dy H H Dy H H Dy H H Dy H H Dy H H Dy H H Dy H H", "substrate_atoms": 108, "positions_from_the_learned_potential_A": [[3.34, 4.75, 7.58], [4.74, 2.06, 7.58], [5.34, 0.07, 8.3], [2.74, 2.76, 8.3], [2.06, 0.66, 8.72], [0.63, 3.36, 8.72], [3.32, 3.32, 10.25], [4.77, 0.63, 10.25], [5.38, 2.69, 10.86], [2.7, 10.77, 10.86], [2.07, 2.06, 11.48], [0.63, 4.76, 11.48], [3.31, 4.77, 12.92], [4.77, 2.08, 12.92], [0.0, 0.0, 13.54], [2.69, 2.69, 13.54], [2.08, 0.62, 14.16], [0.62, 3.31, 14.16], [3.31, 3.31, 15.62], [4.77, 0.62, 15.62], [0.0, 2.69, 16.24], [2.69, 0.0, 16.24], [2.08, 2.08, 16.86], [0.62, 4.77, 16.86], [3.31, 4.77, 18.31], [4.77, 2.08, 18.31], [0.0, 0.0, 18.93], [2.69, 2.69, 18.93], [2.08, 0.62, 19.55], [0.62, 3.31, 19.55], [3.31, 3.31, 21.01], [4.77, 0.62, 21.01], [0.0, 2.69, 21.63], [2.69, 0.0, 21.63], [2.08, 2.08, 22.24], [0.62, 4.77, 22.24], [3.31, 4.77, 23.7], [4.77, 2.08, 23.7], [0.0, 0.0, 24.32], [2.69, 2.69, 24.32], [2.08, 0.62, 24.94], [0.62, 3.31, 24.94], [3.33, 3.33, 26.35], [4.77, 0.61, 26.4], [0.02, 2.71, 26.98], [2.7, 10.77, 27.0], [2.1, 2.06, 27.54], [0.63, 4.77, 27.58], [3.27, 4.72, 29.04], [4.78, 2.2, 29.1], [0.05, 0.13, 29.75], [2.62, 2.68, 29.54], [2.13, 0.71, 30.24], [1.84, 3.17, 31.6], [3.34, 10.14, 7.58], [4.74, 7.45, 7.58], [5.34, 5.45, 8.3], [2.74, 8.15, 8.3], [2.06, 6.05, 8.72], [0.63, 8.75, 8.72], [3.32, 8.71, 10.25], [4.77, 6.02, 10.25], [5.38, 8.08, 10.86], [2.7, 5.38, 10.86], [2.07, 7.45, 11.48], [0.63, 10.15, 11.48], [3.31, 10.16, 12.92], [4.77, 7.46, 12.92], [0.0, 5.39, 13.54], [2.69, 8.08, 13.54], [2.08, 6.01, 14.16], [0.62, 8.7, 14.16], [3.31, 8.7, 15.62], [4.77, 6.01, 15.62], [0.0, 8.08, 16.24], [2.69, 5.39, 16.24], [2.08, 7.46, 16.86], [0.62, 10.16, 16.86], [3.31, 10.16, 18.31], [4.77, 7.46, 18.31], [0.0, 5.39, 18.93], [2.69, 8.08, 18.93], [2.08, 6.01, 19.55], [0.62, 8.7, 19.55], [3.31, 8.7, 21.01], [4.77, 6.01, 21.01], [0.0, 8.08, 21.63], [2.69, 5.39, 21.63], [2.08, 7.46, 22.24], [0.62, 10.16, 22.24], [3.31, 10.16, 23.7], [4.77, 7.46, 23.7], [0.0, 5.39, 24.32], [2.69, 8.08, 24.32], [2.08, 6.01, 24.94], [0.62, 8.7, 24.94], [3.3, 8.7, 26.41], [4.76, 6.02, 26.37], [5.37, 8.08, 27.05], [2.68, 5.4, 27.0], [2.03, 7.47, 27.66], [0.62, 10.15, 27.69], [3.37, 10.14, 29.12], [4.67, 7.34, 29.08], [5.32, 5.3, 29.58], [2.68, 8.06, 29.73], [1.97, 6.05, 30.35], [0.74, 8.93, 31.0], [4.17, 3.17, 42.48], [0.06, 4.96, 42.81], [2.9, 4.97, 42.82], [1.47, 4.97, 40.91], [2.8, 3.17, 40.85], [0.15, 3.17, 40.85], [4.17, 3.17, 39.03], [0.16, 4.97, 39.04], [2.79, 4.97, 39.04], [1.47, 4.97, 37.23], [2.82, 3.18, 37.23], [0.13, 3.18, 37.23], [4.17, 3.19, 35.37], [0.19, 4.95, 35.35], [2.86, 5.04, 35.43], [1.66, 4.94, 33.53], [2.24, 3.15, 34.51], [0.14, 3.08, 33.66], [4.52, 2.92, 31.62], [5.05, 4.93, 31.12], [3.88, 4.74, 33.19], [4.17, 6.76, 42.48], [0.06, 8.56, 42.81], [2.9, 8.56, 42.82], [1.47, 8.56, 40.91], [2.8, 6.76, 40.85], [0.15, 6.76, 40.85], [4.17, 6.77, 39.03], [0.16, 8.56, 39.04], [2.79, 8.56, 39.04], [1.47, 8.56, 37.23], [2.82, 6.77, 37.23], [0.13, 6.77, 37.23], [4.18, 6.78, 35.4], [0.12, 8.56, 35.47], [2.79, 8.54, 35.41], [1.31, 8.54, 33.65], [2.78, 6.82, 33.54], [0.24, 6.61, 33.55], [4.3, 6.76, 31.76], [4.44, 8.45, 33.4], [3.09, 8.33, 31.31], [4.17, 10.35, 42.48], [0.06, 1.37, 42.81], [2.9, 1.38, 42.82], [1.47, 1.37, 40.91], [2.8, 10.36, 40.85], [0.15, 10.36, 40.85], [4.17, 10.36, 39.03], [0.16, 1.38, 39.04], [2.79, 1.38, 39.04], [1.47, 1.38, 37.23], [2.82, 10.36, 37.23], [0.13, 10.36, 37.23], [4.16, 10.34, 35.46], [0.15, 1.39, 35.39], [2.85, 1.32, 35.43], [1.55, 1.37, 33.6], [2.66, 10.26, 33.72], [0.1, 10.43, 33.63], [3.93, 10.15, 31.94], [5.26, 0.84, 31.29], [3.7, 1.37, 33.07]], "relaxed_positions_A": [[3.34, 4.75, 7.58], [4.74, 2.06, 7.58], [5.34, 0.07, 8.3], [2.74, 2.76, 8.3], [2.06, 0.66, 8.72], [0.63, 3.36, 8.72], [3.32, 3.32, 10.25], [4.77, 0.63, 10.25], [5.38, 2.69, 10.86], [2.7, 10.77, 10.86], [2.07, 2.06, 11.48], [0.63, 4.76, 11.48], [3.31, 4.77, 12.92], [4.77, 2.08, 12.92], [0.0, 0.0, 13.54], [2.69, 2.69, 13.54], [2.08, 0.62, 14.16], [0.62, 3.31, 14.16], [3.31, 3.31, 15.62], [4.77, 0.62, 15.62], [0.0, 2.69, 16.24], [2.69, 0.0, 16.24], [2.08, 2.08, 16.86], [0.62, 4.77, 16.86], [3.31, 4.77, 18.31], [4.77, 2.08, 18.31], [0.0, 0.0, 18.93], [2.69, 2.69, 18.93], [2.08, 0.62, 19.55], [0.62, 3.31, 19.55], [3.31, 3.31, 21.01], [4.77, 0.62, 21.01], [0.0, 2.69, 21.63], [2.69, 0.0, 21.63], [2.08, 2.08, 22.24], [0.62, 4.77, 22.24], [3.31, 4.77, 23.7], [4.77, 2.08, 23.7], [0.0, 0.0, 24.32], [2.69, 2.69, 24.32], [2.08, 0.62, 24.94], [0.62, 3.31, 24.94], [3.33, 3.32, 26.34], [4.78, 0.61, 26.42], [0.03, 2.72, 26.98], [2.71, 10.77, 27.02], [2.11, 2.04, 27.55], [0.61, 4.76, 27.55], [3.21, 4.67, 28.96], [4.79, 2.25, 29.14], [0.07, 0.17, 29.81], [2.58, 2.68, 29.53], [2.13, 0.72, 30.27], [1.82, 3.14, 31.61], [3.34, 10.14, 7.58], [4.74, 7.45, 7.58], [5.34, 5.45, 8.3], [2.74, 8.15, 8.3], [2.06, 6.05, 8.72], [0.63, 8.75, 8.72], [3.32, 8.71, 10.25], [4.77, 6.02, 10.25], [5.38, 8.08, 10.86], [2.7, 5.38, 10.86], [2.07, 7.45, 11.48], [0.63, 10.15, 11.48], [3.31, 10.16, 12.92], [4.77, 7.46, 12.92], [0.0, 5.39, 13.54], [2.69, 8.08, 13.54], [2.08, 6.01, 14.16], [0.62, 8.7, 14.16], [3.31, 8.7, 15.62], [4.77, 6.01, 15.62], [0.0, 8.08, 16.24], [2.69, 5.39, 16.24], [2.08, 7.46, 16.86], [0.62, 10.16, 16.86], [3.31, 10.16, 18.31], [4.77, 7.46, 18.31], [0.0, 5.39, 18.93], [2.69, 8.08, 18.93], [2.08, 6.01, 19.55], [0.62, 8.7, 19.55], [3.31, 8.7, 21.01], [4.77, 6.01, 21.01], [0.0, 8.08, 21.63], [2.69, 5.39, 21.63], [2.08, 7.46, 22.24], [0.62, 10.16, 22.24], [3.31, 10.16, 23.7], [4.77, 7.46, 23.7], [0.0, 5.39, 24.32], [2.69, 8.08, 24.32], [2.08, 6.01, 24.94], [0.62, 8.7, 24.94], [3.29, 8.68, 26.45], [4.74, 6.02, 26.36], [5.36, 8.07, 27.07], [2.65, 5.39, 26.99], [2.02, 7.45, 27.74], [0.62, 10.15, 27.71], [3.37, 10.14, 29.17], [4.66, 7.26, 29.15], [5.18, 5.06, 29.52], [2.67, 8.08, 29.9], [1.83, 6.17, 30.93], [0.81, 9.06, 31.03], [4.3, 3.18, 42.49], [0.18, 4.97, 42.83], [3.03, 4.98, 42.84], [1.6, 4.97, 40.93], [2.93, 3.18, 40.87], [0.28, 3.18, 40.87], [4.3, 3.18, 39.04], [0.28, 4.98, 39.06], [2.92, 4.98, 39.06], [1.6, 4.98, 37.24], [2.95, 3.18, 37.24], [0.25, 3.18, 37.24], [4.31, 3.22, 35.48], [0.32, 4.97, 35.36], [2.97, 5.05, 35.42], [1.82, 5.03, 33.51], [2.56, 3.2, 34.28], [0.19, 3.06, 33.7], [4.51, 2.94, 31.7], [4.74, 4.87, 31.01], [4.04, 4.79, 33.13], [4.3, 6.77, 42.49], [0.18, 8.57, 42.83], [3.03, 8.57, 42.84], [1.6, 8.57, 40.93], [2.93, 6.77, 40.87], [0.28, 6.77, 40.87], [4.3, 6.77, 39.04], [0.28, 8.57, 39.06], [2.92, 8.57, 39.06], [1.6, 8.57, 37.24], [2.95, 6.78, 37.24], [0.25, 6.78, 37.24], [4.3, 6.81, 35.45], [0.27, 8.58, 35.49], [2.89, 8.55, 35.43], [1.43, 8.57, 33.68], [2.95, 6.86, 33.62], [0.32, 6.68, 33.66], [4.52, 6.78, 31.73], [4.48, 8.57, 33.55], [3.2, 8.34, 31.4], [4.3, 10.36, 42.49], [0.18, 1.38, 42.83], [3.03, 1.38, 42.84], [1.6, 1.38, 40.93], [2.93, 10.36, 40.87], [0.28, 10.37, 40.87], [4.3, 10.37, 39.04], [0.28, 1.39, 39.06], [2.92, 1.39, 39.06], [1.6, 1.39, 37.24], [2.95, 10.37, 37.24], [0.25, 10.37, 37.24], [4.28, 10.34, 35.49], [0.25, 1.4, 35.45], [2.96, 1.35, 35.46], [1.66, 1.41, 33.71], [2.74, 10.29, 33.74], [0.18, 10.48, 33.63], [3.98, 10.17, 31.95], [5.25, 0.88, 31.26], [3.76, 1.35, 33.07]], "largest_force_eV_per_A": 0.045}, "notes_on_the_results": {"warnings": ["The Fermi level has reached r²SCAN's own conduction band, whose carriers hold it back, so the barriers are less sure. The edges are read just behind the relaxed atoms.", "The joined cell has rearranged, moving an atom of S in FeS₂ by 1.8 Å and an atom of H in DyH₂ by 2.1 Å, and another search could end elsewhere.", "The crystals have begun to react or mix, and the values include that. These atoms have lost at least half of their shortest bonds to their own crystal, and are bonded to the other: 1 S of FeS₂ (from S to Dy).", "In the joined cell, through much of the slab of DyH₂, some distances between neighbours have changed by about 1.0 Å beyond any strain, so it may no longer have the structure that is named."]}, "run_times": ["structure search with the learned potential PET-MAD and D3 (171 atoms): 399 s on 16 vCPUs (AMD EPYC).", "r²SCAN+rVV10 potentials and edges of a bulk crystal in our DFT code (12 atoms): 13 s on 16 vCPUs (AMD EPYC).", "HSE06 band edges of a bulk crystal in our DFT code (12 atoms): 9 s on 16 vCPUs (AMD EPYC).", "r²SCAN+rVV10 relaxation of a slab in our DFT code, 3 runs (63 to 171 atoms): 63 to 894 s each on 16 vCPUs (AMD EPYC, Intel Xeon).", "r²SCAN+rVV10 single point of a slab in our DFT code, 3 runs (63 to 171 atoms): 20 to 531 s each on 16 vCPUs (AMD EPYC)."]}